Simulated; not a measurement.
{"formula": "Mg3Nb2O8", "space_group": "Cmce", "property": "band gap", "method": {"name": "HSE06, without phonons or spin–orbit coupling, but for the values that name the coupling", "program": "dft", "known_error": "In our tests on 35 oxides of early transition metals to which it gave over 4 eV, HSE06's gap was always wider than the measured one, mostly an edge of absorption, by 1.0 eV on average."}, "notes": ["HSE06's band edges were sought on its k-mesh, at points where the ground state's bands lie at or near their edges, and where its own levels pointed to a narrower gap. So a place that symmetry doesn't fix is usually taken from those bands, and is only rough.", "Coordinates of k are in the reciprocal axes of the conventional cell."], "values": {"band_gap_eV": 6.11, "gap_type": "indirect", "valence_top_at": "Γ", "conduction_bottom_at": "near k = (0.22, 1, 0)", "least_direct_gap_eV": 6.19, "least_direct_gap_at": "zone-boundary point k = (0, 1, 0)", "band_gap_with_spin_orbit_eV": 6.11}, "structure": {"cell": {"a": 6.124, "b": 11.861, "c": 8.574}, "sites": [["Mg", "4a", 0, 0, 0], ["Mg", "8e", 0.25, 0.1305, 0.25], ["Nb", "8f", 0, 0.1246, 0.6176], ["O", "8f", 0, 0.0011, 0.2423], ["O", "8f", 0, 0.2434, 0.2322], ["O", "16g", 0.2418, 0.1163, 0.4917]], "relaxed_in": "r²SCAN", "starting_structure": "a guess, made by putting other elements into another crystal's structure, and relaxing or resizing it with learned potentials"}, "ground_state": {"method": "r²SCAN", "program": "dft", "energy_above_hull_meV_per_atom": 46, "band_gap_eV": 4.99, "magnetic_order": "none"}, "notes_on_the_results": {"notes": ["Spin–orbit coupling doesn't change the gap in r²SCAN on this structure, and so is taken not to change HSE06's."]}, "run_times": {"this_property": ["HSE06 single point with band energies (26 atoms, 3×3×3 k-mesh, bands at 4 k-points): 56 s on 16 vCPUs (AMD EPYC).", "r²SCAN+SOC single point with band energies (26 atoms, 45 k-points, with a search for the band edges): 5.3 min on 16 vCPUs (AMD EPYC).", "Together these used 1.7 vCPU-hours.", "Of these, the runs added for a study of the band edges with spin–orbit coupling used 85 vCPU-minutes."]}}